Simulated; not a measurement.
{"material": "Fd-3m LaPt₂(111) on P3₂21 SiO₂(10-10)", "family": "metals on semiconductors and insulators", "design": {"substrate": "SiO2", "film": "LaPt2", "fit": 1}, "method": "One abrupt interface between two stoichiometric slabs in vacuum, at 0 K, with the film strained to the substrate. Indices are on the axes of each space group's standard setting. Each crystal was relaxed beforehand in r²SCAN+rVV10 in VASP. The learned potential PET-MAD ranked its faces and endings, and with D3 chose the arrangement, and but for magnetic metals and some other magnets set the film's thinning and inner displacements and each slab's far face, which DFT holds as they are. r²SCAN+rVV10 in our DFT code (PAW, 480 eV, dipole correction) relaxed up to 6 Å on each side of the interface, and the same atoms of each slab alone, for up to three pairs of endings. The values are those of the pair with the highest work of separation less the cost of its two cuts, which is the potential's less what the bare slabs gain in DFT. That pair's bare substrate is then looked up in a table, made once beforehand, of the slabs that this library's calculations relaxed for the same cut of that face. The lowest in the same cell and on the same k-mesh is taken, unless one on another mesh, or in a smaller cell that tiles this one, is clearly lower. Any with more paired anions is passed over. The table's slab is run as it stands, in this cell and on this k-mesh, and here it's 0.68 J/m² lower than the search's own. So the work of separation, the substrate's bare levels and the dipole are that slab's. The bare film is the search's own, and may not be its lowest. The field that carries the joined cell's band edges to the interface is still fitted with the search's own slab. Band edges are those of the unstrained bulk crystals in HSE06, plus any spin–orbit shift, lined up by the atoms' potentials in each slab's middle, and followed to the interface along any field there.", "check_against_measurements": {"summary": "The barriers were compared with published measurements on 249 pairs, whatever face was measured and with a pair's two barriers related by its measured gap, and were 0.45 eV off for electrons and 0.53 for holes (root mean square), with the largest misses on wide gaps. Their differences between two substrates under one metal beat predicting none, though for electrons only narrowly without the gaps of over 5 eV, but those between two metals on one substrate didn't: they were 0.44 eV off against 0.38, though 70% of those measured at 0.2 eV or more had the right sign. The works were compared with those of 62 pairs, mostly from liquid drops on ceramics or glass and then raised by 28% (the median by which the solid metals' calculated surface energies exceed their liquids' measured surface tensions), and were 0.76 J/m² too high on average, most of all on nitrides, SiC and diamond, and their differences were worse than predicting none (1.04 against 0.54 J/m²). The dipole is unchecked. Where two metals' barriers were calculated to differ by 0.65 eV or more, the measured difference was typically a third of that, so a ranking of metals is the calculation's, and may not hold in real contacts. The 25 electron barriers that were calculated at 0.6 eV or less, with 1.5 eV or more for holes, were 0.5 eV too low on average. About a fifth of the library was added after this comparison: most of its magnets, ordered alloys and semimetals, every crystal of over 24 atoms, and those with Pr, Nd or a noble gas. Eleven electron barriers with those metals, seven of them Cr's, were then 0.77 eV off, or 0.43 without Cr on BN, which was 2.2 eV too low. Three more were stopped unfinished.", "properties": {"electron barrier": {"bar": "missed, with an error in a change of substrate of 0.63 eV, against a bar of 0.40 and 1.31 for predicting no change", "least_change_taken_as_resolved": "0.65 eV"}, "hole barrier": {"bar": "missed, with an error in a change of substrate of 0.80 eV, against a bar of 0.40 and 1.71 for predicting no change", "least_change_taken_as_resolved": "0.8 eV"}}, "failed": {"a barrier's change between two metals on one substrate": "an error of 0.44 eV, against a bar of 0.40 and 0.38 for predicting no change", "work of separation": "an error in a change of 1.04 J/m², against a bar of 0.45 and 0.54 for predicting no change"}}, "known_limit": "Against measurements of liquid metals on crystals with a gap, this method's works of separation did worse than predicting no change. They are those of ideal, clean faces, and can be many times the measured ones, above all on diamond, SiC and nitrides.", "warnings": ["Nothing tests how far the two crystals would react in time, or whether this interface could be grown. Other faces, endings or oxygen contents can give very different values."], "caution": "Some of these results are doubtful; see the notes after them.", "substrate": {"formula": "SiO2", "space_group": "P3_221", "lattice_lengths_A": [4.874, 4.874, 5.383], "face": "(10-10)", "cells_in_the_ending": 1, "outer_planes_before_relaxing": "O, SiO at 0.7 Å, SiO at 1.2 Å, O at 1.9 Å", "on_the_relaxed_bare_face": "each element's outermost atom lies at a depth of 0.0 Å for O and 0.6 Å for Si", "hse06_gap_eV": 7.86, "r2scan_rvv10_gap_without_spin_orbit_coupling_eV": 6.59, "spin_orbit_coupling_included": false, "bare_ionisation_energy_eV": 9.02, "bare_electron_affinity_eV": 1.15}, "film": {"formula": "LaPt2", "space_group": "Fd-3m", "lattice_lengths_A": [7.801, 7.801, 7.801], "face": "(111)", "cells_in_the_ending": 1, "outer_planes_before_relaxing": "Pt, La at 0.6 Å, Pt₃ at 2.3 Å", "on_the_relaxed_bare_face": "each element's outermost atom lies at a depth of 0.0 Å for La and 0.2 Å for Pt", "note": "The lattice lengths are the unstrained crystal's, and the bare levels the strained film's.", "bare_work_function_eV": null}, "fit": "2 cells of LaPt₂(111) on 2 of SiO₂(10-10), with [10-1] along [0001], in 52.5 Å² and 126 atoms; the film is strained by +2.0% and −2.4% in the plane and +0.4% along its normal", "values": {"electron_barrier_eV": 3.27, "hole_barrier_eV": 4.6, "work_of_separation_J_per_m2": null, "shortest_distance_across_A": 2.28, "interface_dipole_eV": null}, "standard_errors": {"electron_barrier_eV": 0.35, "hole_barrier_eV": 0.35, "work_of_separation_J_per_m2": null, "shortest_distance_across_A": 0.03, "interface_dipole_eV": null}, "definitions": {"electron_barrier_eV": "The substrate's conduction edge less the Fermi level.", "hole_barrier_eV": "The Fermi level less the substrate's valence edge.", "work_of_separation_J_per_m2": "The energy to part the interface into two relaxed slabs, with the film still strained.", "shortest_distance_across_A": "The shortest distance between an atom of the substrate and one of the film.", "interface_dipole_eV": "How far joining raises the film's levels against the substrate's, from where a common vacuum level puts them.", "standard_errors": "Rough allowances for tied endings or joined cells, a field in a slab, charge in r²SCAN's bands or a semimetal's gap on the k-mesh. They aren't statistical, and leave out the method's own error."}, "search": ["SiO₂ ends, before relaxing and in one cell of its face, in O, SiO at 0.7 Å, SiO at 1.2 Å, O at 1.9 Å", "LaPt₂ ends, before relaxing and in one cell of its face, in Pt, La at 0.6 Å, Pt₃ at 2.3 Å"], "other_endings": ["with LaPt₂ ending in La, Pt at 0.6 Å, La at 1.1 Å, Pt₃ at 2.8 Å, the search's own cells rank 0.26 J/m² behind in the same DFT, and that pair was taken no further", "with SiO₂ ending in O, Si at 0.6 Å, O at 1.1 Å, O at 1.7 Å and LaPt₂ ending in La, Pt₃ at 1.7 Å, the search's own cells rank 0.48 J/m² behind in the same DFT, and that pair was taken no further", "another pair of endings ties with the first, in this ranking or in the potential's alone, so its values could have come first"], "bonding": "shortest distance across 2.28 Å (Pt–Si, the film's atom first); contacts within 1.17 times their covalent radii and 0.7 Å of both atoms' shortest: Pt–Si 3.8 per nm² at 2.28 Å, La–O 15.2 per nm² at 2.49–3.00 Å, La–Si 3.8 per nm² at 3.15–3.17 Å", "structure": {"cell_A": [[0.0, 5.383, 0.0], [-9.748, 0.0, 0.0], [0.0, 0.0, 50.4]], "symbols": "O Si O O O Si Si O O O Si O O O Si Si O O O Si O O O Si Si O O O Si O O O Si Si O O O Si O O O Si Si O O O Si O O O Si Si O O O Si O O O Si Si O O O Si O O O Si Si O O O Si O O O Si Si O O O Si O O O Si Si O O La Pt Pt Pt La Pt La Pt Pt Pt La Pt La Pt Pt Pt La Pt La Pt Pt Pt La Pt La Pt Pt Pt La Pt La Pt Pt Pt La Pt", "substrate_atoms": 90, "positions_from_the_learned_potential_A": [[-0.4, 4.51, 7.65], [-4.91, 3.75, 8.9], [-0.74, 2.42, 9.44], [-3.8, 4.2, 10.0], [-2.75, 1.18, 10.59], [-1.28, 1.79, 10.83], [-3.71, 5.38, 11.11], [-0.32, 0.6, 11.34], [-1.31, 2.97, 11.93], [-3.18, 4.76, 12.49], [-2.26, 3.58, 13.09], [-3.2, 2.4, 13.66], [-1.33, 4.19, 14.26], [-0.35, 1.19, 14.83], [-3.74, 1.79, 15.05], [-1.31, 0.0, 15.35], [-2.78, 0.6, 15.58], [-3.77, 2.98, 16.15], [-0.76, 4.78, 16.75], [-4.7, 3.59, 17.31], [-0.76, 2.4, 17.88], [-3.77, 4.19, 18.48], [-2.78, 1.19, 19.05], [-1.31, 1.79, 19.27], [-3.74, 0.0, 19.57], [-0.35, 0.6, 19.8], [-1.33, 2.98, 20.37], [-3.2, 4.78, 20.97], [-2.26, 3.59, 21.53], [-3.2, 2.4, 22.1], [-1.33, 4.19, 22.7], [-0.35, 1.19, 23.27], [-3.74, 1.79, 23.5], [-1.3, 5.38, 23.79], [-2.77, 0.61, 24.01], [-3.83, 2.93, 24.67], [-0.78, 4.76, 25.19], [-4.86, 3.54, 25.75], [-0.8, 2.31, 26.22], [-4.06, 3.94, 27.14], [-2.78, 0.86, 27.08], [-1.4, 1.56, 27.51], [-3.81, 5.35, 27.99], [-0.35, 0.46, 28.19], [-1.61, 2.56, 28.77], [-5.28, 4.51, 7.65], [-0.03, 3.75, 8.9], [-5.61, 2.42, 9.44], [-8.67, 4.2, 10.0], [-7.62, 1.18, 10.59], [-6.15, 1.79, 10.83], [-8.59, 5.38, 11.11], [-5.19, 0.6, 11.34], [-6.19, 2.97, 11.93], [-8.05, 4.76, 12.49], [-7.13, 3.58, 13.09], [-8.07, 2.4, 13.66], [-6.2, 4.19, 14.26], [-5.22, 1.19, 14.83], [-8.62, 1.79, 15.05], [-6.18, 0.0, 15.35], [-7.66, 0.6, 15.58], [-8.64, 2.98, 16.15], [-5.64, 4.78, 16.75], [-9.57, 3.59, 17.31], [-5.64, 2.4, 17.88], [-8.64, 4.19, 18.48], [-7.66, 1.19, 19.05], [-6.18, 1.79, 19.27], [-8.62, 0.0, 19.57], [-5.22, 0.6, 19.8], [-6.2, 2.98, 20.37], [-8.07, 4.78, 20.97], [-7.14, 3.59, 21.53], [-8.07, 2.4, 22.1], [-6.2, 4.19, 22.7], [-5.22, 1.19, 23.27], [-8.62, 1.79, 23.5], [-6.18, 0.01, 23.78], [-7.66, 0.6, 24.03], [-8.65, 3.0, 24.56], [-5.58, 4.86, 25.19], [-9.62, 3.53, 25.72], [-6.01, 2.48, 26.15], [-8.67, 4.03, 26.92], [-7.79, 1.09, 27.55], [-6.4, 1.89, 27.6], [-8.59, 5.13, 28.1], [-5.18, 0.86, 27.98], [-6.3, 2.98, 28.79], [-5.65, 1.76, 42.75], [-3.18, 0.42, 41.24], [-3.18, 3.09, 41.25], [-5.64, 4.44, 41.24], [-5.62, 1.75, 39.48], [-4.03, 4.44, 38.98], [-2.43, 1.75, 38.41], [-4.88, 3.09, 36.73], [-4.87, 0.4, 36.73], [-2.44, 4.43, 36.72], [-2.55, 1.76, 35.02], [-5.73, 1.74, 34.5], [-4.2, 4.42, 33.3], [-6.7, 0.41, 32.26], [-6.7, 3.08, 32.29], [-4.15, 1.69, 32.28], [-4.02, 2.69, 29.57], [-3.16, 5.32, 30.21], [-0.77, 4.45, 42.75], [-8.06, 3.11, 41.24], [-8.05, 0.4, 41.25], [-0.76, 1.74, 41.24], [-0.75, 4.45, 39.48], [-8.9, 1.75, 38.98], [-7.3, 4.44, 38.41], [-0.01, 0.4, 36.73], [-9.75, 3.09, 36.73], [-7.31, 1.74, 36.72], [-7.25, 4.47, 35.0], [-0.78, 4.46, 34.52], [-9.0, 1.8, 33.82], [-1.74, 3.15, 32.29], [-1.66, 0.5, 32.36], [-9.09, 4.52, 32.21], [-9.58, 1.97, 30.2], [-7.7, 4.26, 30.02]], "relaxed_positions_A": [[-0.4, 4.51, 7.65], [-4.91, 3.75, 8.9], [-0.74, 2.42, 9.44], [-3.8, 4.2, 10.0], [-2.75, 1.18, 10.59], [-1.28, 1.79, 10.83], [-3.71, 5.38, 11.11], [-0.32, 0.6, 11.34], [-1.31, 2.97, 11.93], [-3.18, 4.76, 12.49], [-2.26, 3.58, 13.09], [-3.2, 2.4, 13.66], [-1.33, 4.19, 14.26], [-0.35, 1.19, 14.83], [-3.74, 1.79, 15.05], [-1.31, 0.0, 15.35], [-2.78, 0.6, 15.58], [-3.77, 2.98, 16.15], [-0.76, 4.78, 16.75], [-4.7, 3.59, 17.31], [-0.76, 2.4, 17.88], [-3.77, 4.19, 18.48], [-2.78, 1.19, 19.05], [-1.31, 1.79, 19.27], [-3.74, 0.0, 19.57], [-0.35, 0.6, 19.8], [-1.33, 2.98, 20.37], [-3.2, 4.78, 20.97], [-2.26, 3.59, 21.53], [-3.2, 2.4, 22.1], [-1.33, 4.19, 22.7], [-0.35, 1.19, 23.27], [-3.74, 1.79, 23.5], [-1.3, 5.39, 23.79], [-2.78, 0.59, 23.99], [-3.83, 2.9, 24.69], [-0.72, 4.78, 25.17], [-4.91, 3.49, 25.74], [-1.15, 2.3, 26.05], [-4.25, 3.81, 27.22], [-2.49, 0.35, 27.12], [-1.41, 1.5, 27.45], [-3.74, 5.19, 28.01], [0.02, 0.79, 27.87], [-1.7, 2.41, 28.73], [-5.28, 4.51, 7.65], [-0.03, 3.75, 8.9], [-5.61, 2.42, 9.44], [-8.67, 4.2, 10.0], [-7.62, 1.18, 10.59], [-6.15, 1.79, 10.83], [-8.59, 5.38, 11.11], [-5.19, 0.6, 11.34], [-6.19, 2.97, 11.93], [-8.05, 4.76, 12.49], [-7.13, 3.58, 13.09], [-8.07, 2.4, 13.66], [-6.2, 4.19, 14.26], [-5.22, 1.19, 14.83], [-8.62, 1.79, 15.05], [-6.18, 0.0, 15.35], [-7.66, 0.6, 15.58], [-8.64, 2.98, 16.15], [-5.64, 4.78, 16.75], [-9.57, 3.59, 17.31], [-5.64, 2.4, 17.88], [-8.64, 4.19, 18.48], [-7.66, 1.19, 19.05], [-6.18, 1.79, 19.27], [-8.62, 0.0, 19.57], [-5.22, 0.6, 19.8], [-6.2, 2.98, 20.37], [-8.07, 4.78, 20.97], [-7.14, 3.59, 21.53], [-8.07, 2.4, 22.1], [-6.2, 4.19, 22.7], [-5.22, 1.19, 23.27], [-8.62, 1.79, 23.5], [-6.17, 0.01, 23.78], [-7.66, 0.59, 23.98], [-8.7, 2.92, 24.65], [-5.52, 4.84, 25.15], [-9.79, 3.43, 25.73], [-6.11, 2.44, 26.0], [-9.07, 3.71, 27.18], [-7.42, 0.33, 26.86], [-6.4, 1.5, 27.29], [-8.49, 5.07, 27.92], [-4.91, 0.93, 27.69], [-6.84, 2.28, 28.63], [-5.77, 1.89, 42.71], [-3.31, 0.55, 41.2], [-3.3, 3.22, 41.2], [-5.76, 4.57, 41.19], [-5.75, 1.89, 39.43], [-4.15, 4.57, 38.93], [-2.55, 1.88, 38.37], [-5.0, 3.23, 36.69], [-5.0, 0.54, 36.68], [-2.56, 4.57, 36.68], [-2.57, 1.84, 35.01], [-5.84, 1.92, 34.45], [-4.23, 4.48, 33.45], [-6.71, 0.52, 32.29], [-6.71, 3.22, 32.18], [-4.19, 1.74, 32.3], [-4.56, 2.59, 29.63], [-3.31, 5.22, 30.25], [-0.9, 4.58, 42.71], [-8.18, 3.24, 41.2], [-8.17, 0.53, 41.2], [-0.89, 1.88, 41.19], [-0.87, 4.58, 39.43], [-9.03, 1.88, 38.93], [-7.42, 4.58, 38.37], [-0.13, 0.54, 36.69], [-9.87, 3.23, 36.68], [-7.44, 1.87, 36.68], [-7.39, 4.59, 35.0], [-0.93, 4.56, 34.46], [-9.07, 1.92, 33.67], [-1.82, 3.2, 32.24], [-1.73, 0.55, 32.28], [-9.13, 4.59, 32.27], [-9.19, 2.34, 29.77], [-7.71, 4.81, 30.05]], "largest_force_eV_per_A": 0.041}, "notes_on_the_results": {"warnings": ["Alone, the slab of SiO₂ has states deep in its gap, as a face that isn't fully reconstructed does. Its bare levels, the dipole and the work may therefore be far from a real surface's, and so may the line-up where the crystals hardly bond.", "The joined cell has rearranged, moving an atom of Pt in LaPt₂ by 2.2 Å, and another search could end elsewhere.", "Alone, the slab of SiO₂ has rearranged, moving an atom of O by 2.5 Å. Its bare levels are that slab's, and the work is measured against it.", "Alone, the slab of LaPt₂ has rearranged, moving an atom of Pt by 2.4 Å. Its bare levels are that slab's, and the work is measured against it.", "The method joins the film to the table's slab again only where under 0.5 J/m² of work is left, so this joined cell is the search's own, and may not be the lowest. A lower one would have a higher work, and could have another line-up and dipole.", "The comparison with measurements had each search's own bare slabs and joined cell, so it doesn't test a work that is found this way."], "why_null": "Values of bare_work_function_eV, work_of_separation_J_per_m2 and interface_dipole_eV that aren't known to be sound are left out."}, "run_times": ["structure search with the learned potential PET-MAD and D3 (126 atoms): 788 s on 16 vCPUs (AMD EPYC).", "r²SCAN+rVV10 potentials and edges of a bulk crystal in our DFT code (9 atoms): 8 s on 16 vCPUs (AMD EPYC).", "HSE06 band edges of a bulk crystal in our DFT code (9 atoms): 16 s on 16 vCPUs (AMD EPYC).", "r²SCAN+rVV10 relaxation of a slab in our DFT code, 6 runs (36 to 126 atoms): 95 to 837 s each on 16 vCPUs (AMD EPYC).", "r²SCAN+rVV10 single point of a slab in our DFT code, 6 runs (36 to 126 atoms): 61 to 281 s each on 16 vCPUs (AMD EPYC, Intel Xeon).", "r²SCAN+rVV10 relaxation of a slab in our DFT code, 2 runs (36 atoms): 214 to 220 s each on 16 vCPUs (AMD EPYC).", "r²SCAN+rVV10 single point of a slab in our DFT code, 2 runs (36 atoms): 135 to 172 s each on 16 vCPUs (AMD EPYC).", "r²SCAN+rVV10 single point of the table's slab in our DFT code (90 atoms): 75 s on 16 vCPUs (Intel Xeon).", "HSE06 band edges of SiO₂, at listed points and over the zone, in our DFT code (9 atoms): 8 s on 16 vCPUs (AMD EPYC)."]}